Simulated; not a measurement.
{"formula": "Sr7Ir4O15", "space_group": "P2_1", "property": "elastic stiffness", "method": {"name": "r²SCAN, from the stresses under strains of about 1% with the atoms relaxed, at 0 K", "program": "dft", "known_error": "In our tests of r²SCAN on semiconductors and insulators without moments, the bulk modulus was typically 6% from the measured one (167 crystals), and the shear modulus 4%, mostly too high (57). The strained cells have tetrahedra with Blöchl's correction."}, "notes": ["The constants are the independent ones, in Voigt's notation, with x along a and y in the plane of a and b.", "The first three moduli are a polycrystal's, as Hill's means of Reuss's and Voigt's bounds, and they give the sound speeds and the Debye temperature. The hydrostatic bulk modulus is a single crystal's, in the limit of zero pressure. The minimum conductivity is Cahill's estimate of what vibrations alone would carry in the same solid fully disordered, at high temperature, and isn't the crystal's.", "An elastically stable crystal can still have unstable vibrations.", "The values leave out spin–orbit coupling."], "caution": "The crystal's structure or ground state is in some doubt; see the notes after the results.", "structure": {"cell": {"a": 6.927, "b": 9.835, "c": 10.62, "beta": 91.98}, "sites": [["Sr", "2a", 0.0011, 0, 0.2476], ["Sr", "2a", 0.147, 0.649, 0.05], ["Sr", "2a", 0.1469, 0.8576, 0.5569], ["Sr", "2a", 0.3329, 0.9951, 0.9373], ["Sr", "2a", 0.3403, 0.5148, 0.4443], ["Sr", "2a", 0.4908, 0.816, 0.2811], ["Sr", "2a", 0.4935, 0.695, 0.7826], ["Ir", "2a", 0.0867, 0.3374, 0.1697], ["Ir", "2a", 0.089, 0.1662, 0.674], ["Ir", "2a", 0.2664, 0.181, 0.477], ["Ir", "2a", 0.2749, 0.3311, 0.9777], ["O", "2a", 0.0118, 0.8927, 0.0116], ["O", "2a", 0.0145, 0.6059, 0.5043], ["O", "2a", 0.0447, 0.0039, 0.7771], ["O", "2a", 0.1513, 0.7441, 0.7849], ["O", "2a", 0.1567, 0.7482, 0.2802], ["O", "2a", 0.1758, 0.343, 0.5911], ["O", "2a", 0.1984, 0.3113, 0.3404], ["O", "2a", 0.1923, 0.1627, 0.0909], ["O", "2a", 0.2321, 0.2114, 0.8336], ["O", "2a", 0.3462, 0.0286, 0.3678], ["O", "2a", 0.3417, 0.4402, 0.1381], ["O", "2a", 0.3465, 0.072, 0.6335], ["O", "2a", 0.347, 0.4849, 0.8697], ["O", "2a", 0.4539, 0.7649, 0.029], ["O", "2a", 0.4657, 0.7546, 0.5337]], "relaxed_in": "r²SCAN", "starting_structure": "a guess, made by putting other elements into another crystal's structure, and relaxing or resizing it with learned potentials"}, "values": {"bulk_modulus_GPa": 122, "shear_modulus_GPa": 55.8, "young_modulus_GPa": 145, "poisson_ratio": 0.3, "elastically_stable": true, "elastic_constants_GPa": {"C11": 231, "C12": 84.2, "C13": 89.8, "C22": 186, "C23": 82.3, "C33": 189, "C44": 48.2, "C55": 61.5, "C66": 58.7, "C15": -21.5, "C25": -0.6, "C35": -25.3, "C46": -2.4}, "density_g_per_cm3": 7.45, "hydrostatic_bulk_modulus_GPa": 119, "bulk_modulus_bounds_GPa": [119, 124], "shear_modulus_bounds_GPa": [54.7, 57.0], "universal_anisotropy_index": 0.25, "bulk_over_shear_modulus": 2.18, "young_moduli_along_x_y_z_GPa": [172, 137, 132], "linear_compressibilities_along_x_y_z_per_TPa": [2.19, 2.96, 3.25], "longitudinal_sound_speed_km_per_s": 5.13, "transverse_sound_speed_km_per_s": 2.74, "mean_sound_speed_km_per_s": 3.06, "debye_temperature_K": 379, "minimum_lattice_thermal_conductivity_W_per_m_K": 1.0}, "ground_state": {"method": "r²SCAN", "program": "dft", "energy_above_hull_meV_per_atom": 0, "magnetic_order": "none"}, "notes_on_the_results": {"notes": ["The remaining notes are on the crystal's structure and ground state.", "The ground state's band edges weren't searched for again with spin–orbit coupling, so its gap with that may be too wide.", "In r²SCAN, a gap as narrow as this crystal's is often half the real one, or less."]}, "run_times": {"this_property": ["r²SCAN relaxation in a fixed cell for the elastic constants, 9 runs (52 atoms, 175 k-points): from 2.5 min (7 steps) to 7.0 min (8 steps) on 16 vCPUs, summing to 42 min.", "r²SCAN single point for the elastic constants (52 atoms, 175 k-points): 91 s on 16 vCPUs (Intel Xeon).", "Together these used 12 vCPU-hours."]}}